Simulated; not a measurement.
{"film": "amorphous In–Ga–Zn oxide (In:Ga:Zn = 1:3:6)", "defect": "one H in an oxygen vacancy", "series": "Single H atoms in oxygen vacancies in amorphous In–Ga–Zn oxide (In:Ga:Zn = 1:3:6), from site to site", "method": "Plane-wave PAW DFT in our DFT code, at the one k-point (¼, ¼, ¼) and at the film's own fixed lattice. r²SCAN found the structures, with the middle of a smooth cutoff at 330 eV in the searches and then at 540 eV. HSE06, DD-PBE0 and HISS are single points at those structures, at 510 eV. DD-PBE0 has 1/ε∞ = 0.288 of exact exchange, by the film's calculated ε∞, and HISS is a double range-separated hybrid. An even number of electrons was relaxed without spin, and then tested for a lower magnetic state in r²SCAN, but in the hybrids only at saddles with a narrow gap. \"HSE06, relaxed\" is no single point, but has each structure converged again in HSE06. At each charge DFT relaxed starting structures about the site, and for a full shell that stayed there a learned potential proposed more. The lowest form at the site was taken, which needn't be the lowest in the cell. Where hops were searched, it then settled, step by step, into any lower minimum that it reaches with its electrons kept, either over less than 0.2 eV or, if that minimum is no hop away, by a way no higher than its lowest hop. Values are for the settled form unless they say otherwise. Only forms with the H on metal were searched, and a hydroxyl beside trapped electrons may lie lower. Further electrons count as the defect's if a metal within 4.2 Å of the H has a good share of them, so their trap may be a new bond beside it. Some starts at −1 moved metals or an O by 1 to 3 Å to make room for one, and how fast such a form arises is unknown. The learned potential followed up only the first round of those starts, and only where that gave a new or lower form. A hop moves an O or H by over 1.5 Å to another site, or changes what an H is bonded to. It keeps any trapped electrons at every minimum and saddle on its way, and in r²SCAN has a barrier back of at least 0.15 eV. Its barrier is r²SCAN's highest saddle over the start, with no zero-point energy or correction for images. Where it has several, those within 0.1 eV of that one were tested too, and some lower ones, as where its prefactor is large. Its rate adds the waiting time over any of them that lengthens the wait by a quarter or more in some method. An untested one may still be the slowest. A rate is along that one way, and counts no time in any minimum but the start. A hop's end may fall further. A single hop may be undone, so these aren't the activation energies of diffusion. Climbing-image nudged elastic bands (NEBs) ran towards the likeliest neighbouring minima. A saddle was sought at each hump, and any that converged was relaxed down both sides, until saddles, or NEBs with no hump, joined the two ends, or a few rounds had run. The lowest hops found are given, with each sort of end in turn. Rates are from harmonic transition-state theory with quantum modes and no thermal expansion, times Skodje and Truhlar's tunnelling factor for a parabolic barrier. A prefactor is one saddle's rate divided by exp(−barrier/kT), so it includes the zero-point energy, which the barrier leaves out. Every method's rate has r²SCAN's prefactor, in which any other mode within 15 cm⁻¹ of zero counts as 15. The modes are the whole cell's, at the lower cutoff. Structures and charges are r²SCAN's. In, Ga and Zn count as bonded to O within 2.65, 2.35 and 2.5 Å, and to H within 2.45, 2.2 and 2.25. A bond to O is broken or made if it passes that by 0.15 Å on both sides. Coordinates are in Å from the O, the vacant site, the H or the middle of two H.", "film's_making": "The film is modelled by 8 cubic, periodic and stoichiometric cells of 154 atoms, with no surface and no hydrogen of their own. A learned potential cooled each from a melt, at 10 K/ps from 1,900 to 700 K, at no pressure. r²SCAN relaxed the cells to zero pressure, though a cube keeps a shear stress of about 1 GPa, and aged them: it put a vacancy (neutral, and +2) or a proton at each O, or a hydride beside each metal atom, relaxed, undid that and relaxed again, and kept any form that was over 0.04 eV lower with no O–O or metal–metal bond. A wider search can still find lower ones. A sputtered or ALD film isn't made so, and its structure may differ.", "known_errors": "At 34 sites r²SCAN's search was repeated with twice the effort and another seed. Of their 50 lowest barriers, 37 stayed within 0.05 eV. The rest moved by a median of 24%, and three several-fold, mostly as the defect began in another form. At the full cutoff and with opposite finite differences, 12 hops' r²SCAN prefactors moved by 0.08 of a decade (root mean square; 20%), but the harmonic approximation itself wasn't tested. Converged again in cells eight times as large, in r²SCAN at the lower cutoff, 61 barriers moved by 0.10 eV (root mean square; 12% of their mean), and most where the defect rearranges the film widely. Nine more had saddles whose filled level lay over r²SCAN's conduction edge or within 0.3 eV of it, and at least four of those ionised. Even with their electrons kept at the defect, the nine fell by 25% on average (17% in HSE06 at those structures), and two by over 75%. At the same structures, 31 r²SCAN barriers differed in VASP by 0.05 eV (root mean square; 6%). Against the RPA at the same structures, 36 barriers of defects with H were on average 12% lower in r²SCAN, and 7 to 8% in HSE06 and DD-PBE0, while HISS's scattered by 12%. For 24 of bare vacancies, the root mean square difference was 5% in HSE06 and DD-PBE0, 10% in r²SCAN and 14% in HISS.", "lab_check": "We found no measured barrier or rate that is known to be this defect's, so these values are unchecked. Models of films' anneals and transistors' drift that were built on like calculations have missed their tests against measurements.", "cell": {"atoms": "In7 Ga21 Zn42 O84", "side_Å": 12.53, "film's_density_g/cm³": 5.44}, "site": "cell 1, site 88 (Ga2Zn), an O that was chosen at random, apart from its cell's others", "charges": [{"charge": "+1", "start": {"vacant_O_site_in_the_perfect_film": {"its_metals_(and_how_many_O_each_has)": "Ga at 1.82 Å (4 O), Ga at 1.90 Å (5 O), Zn at 2.02 Å (5 O)", "Bader_charge_e": -1.33, "electron's_potential_energy_over_the_mean_at_O_eV": 0.18}, "hydrogen_is": "H on metal", "hydrogen": [{"nearest_O_Å": 2.496, "its_metals": "Ga at 1.55 Å (3 O)", "Bader_charge_e": -0.41}]}, "search": "36 relaxations at neighbouring places, 28 NEBs and 40 saddles", "hops": [{"hop": "from H on metal to a hydroxyl", "saddles_on_the_way": 2, "H_moves_Å": [1.75], "film's_change": {"furthest_move": "Zn by 0.88 Å", "move_over_0.5_Å": "1 Zn and 1 O", "bonds_broken": "1 Zn–O", "bonds_made": "1 Zn–O"}, "saddle": {"its_unstable_mode_moves_most": "H", "hydrogen": [{"nearest_O_Å": 1.276, "next_O_Å": 2.96, "between_those_O_Å": 4.05, "nearest_O's_metals": "Ga at 1.88 Å (4 O), Zn at 1.93 Å (3 O), Zn at 2.18 Å (4 O)", "Bader_charge_e": 0.21}], "atoms_within_3.5_Å_of_the_moving_H_xyz": "H 0.00 0.00 0.00; O -0.45 -0.06 -1.19; Ga 0.77 0.00 1.72; Ga 0.74 1.20 -1.92; Zn 0.06 -1.88 -1.64; O -0.82 0.39 2.82; O 0.55 -2.91 -0.18; O 1.17 2.76 -1.07; O 2.37 0.43 -2.14; O -3.02 0.37 1.20; Zn -2.11 0.57 -2.44; Ga -2.03 1.62 2.06; O 1.24 -1.49 2.84; Zn -2.36 -1.13 2.31", "imaginary_wavenumber_cm⁻¹": 1226}, "end": {"hydrogen_is": "a hydroxyl", "hydrogen": [{"nearest_O_Å": 0.989, "next_O_Å": 2.83, "between_those_O_Å": 3.47, "nearest_O's_metals": "Ga at 1.93 Å (4 O), Zn at 1.99 Å (3 O), Zn at 2.24 Å (4 O)", "Bader_charge_e": 0.56}], "trapped_electrons": {"of_the_highest_filled_level": "Ga with 3 O has 33% (and gains 1.00 e)"}}, "end_over_the_start_eV": {"r²SCAN": 0.76, "HSE06": 0.81, "DD-PBE0": 0.88, "HISS": 1.14, "HSE06, relaxed": 0.81}, "barrier_eV": {"r²SCAN": 1.0, "HSE06": 1.08, "DD-PBE0": 1.15, "HISS": 1.4, "HSE06, relaxed": 1.08}, "barrier's_range_across_methods": {"eV": 0.41, "percent_of_their_mean": 36}, "zero-point_change_eV": -0.11, "rates": {"100 °C": {"prefactor_THz": 310.0, "log10_of_the_rate_per_second": {"r²SCAN": 1.0, "HSE06": -0.1, "DD-PBE0": -1.0, "HISS": -4.5, "HSE06, relaxed": -0.1}, "range_in_decades": 5.5, "H's_rate_over_D's": 3.0}, "250 °C": {"prefactor_THz": 100.0, "log10_of_the_rate_per_second": {"r²SCAN": 4.4, "HSE06": 3.6, "DD-PBE0": 2.9, "HISS": 0.5, "HSE06, relaxed": 3.6}, "range_in_decades": 3.9, "H's_rate_over_D's": 2.1}, "400 °C": {"prefactor_THz": 62.0, "log10_of_the_rate_per_second": {"r²SCAN": 6.3, "HSE06": 5.7, "DD-PBE0": 5.2, "HISS": 3.3, "HSE06, relaxed": 5.7}, "range_in_decades": 3.1, "H's_rate_over_D's": 1.8}}}, {"hop": "H moves among the metals", "saddles_on_the_way": 1, "H_moves_Å": [3.14], "film's_change": {"furthest_move": "O by 1.77 Å", "move_over_0.5_Å": "1 O", "bonds_broken": "2 Zn–O", "bonds_made": "1 Zn–O"}, "saddle": {"its_unstable_mode_moves_most": "H", "hydrogen": [{"nearest_O_Å": 2.448, "its_metals": "Zn at 1.67 Å (3 O), Ga at 1.82 Å (3 O)", "Bader_charge_e": -0.47}], "atoms_within_3.5_Å_of_the_moving_H_xyz": "H 0.00 0.00 0.00; Zn -1.66 -0.09 0.08; Ga 1.46 1.08 0.12; O 2.40 -0.45 0.15; Zn 1.43 -2.04 0.38; O 0.36 2.46 0.42; O -2.32 1.54 -0.85; O -2.27 -1.55 -1.02; O -2.20 -0.84 1.83; O -0.14 -3.03 -0.03; O 1.07 -1.76 -2.28; Zn -0.72 -2.42 -1.84; Ga -1.37 2.88 -0.10", "imaginary_wavenumber_cm⁻¹": 87}, "end": {"hydrogen_is": "H on metal", "hydrogen": [{"nearest_O_Å": 2.544, "its_metals": "Ga at 1.77 Å (3 O), Zn at 1.85 Å (3 O)", "Bader_charge_e": -0.48}]}, "end_over_the_start_eV": {"r²SCAN": 0.77, "HSE06": 0.83, "DD-PBE0": 0.85, "HISS": 0.93}, "barrier_eV": {"r²SCAN": 1.23, "HSE06": 1.31, "DD-PBE0": 1.33, "HISS": 1.4, "HSE06, relaxed": 1.31}, "barrier's_range_across_methods": {"eV": 0.16, "percent_of_their_mean": 12}, "zero-point_change_eV": -0.01, "rates": {"100 °C": {"prefactor_THz": 5.0, "log10_of_the_rate_per_second": {"r²SCAN": -4.0, "HSE06": -5.0, "DD-PBE0": -5.2, "HISS": -6.2, "HSE06, relaxed": -5.0}, "range_in_decades": 2.2, "H's_rate_over_D's": 1.2}, "250 °C": {"prefactor_THz": 4.6, "log10_of_the_rate_per_second": {"r²SCAN": 0.8, "HSE06": 0.0, "DD-PBE0": -0.1, "HISS": -0.8, "HSE06, relaxed": 0.1}, "range_in_decades": 1.6, "H's_rate_over_D's": 1.2}, "400 °C": {"prefactor_THz": 4.3, "log10_of_the_rate_per_second": {"r²SCAN": 3.4, "HSE06": 2.8, "DD-PBE0": 2.7, "HISS": 2.2, "HSE06, relaxed": 2.8}, "range_in_decades": 1.2, "H's_rate_over_D's": 1.1}}, "notes": ["At the end, relaxing in HSE06 led to another structure, with a move of 1.0 Å, so that has no value."]}, {"hop": "from H on metal to a hydroxyl", "saddles_on_the_way": 2, "H_moves_Å": [2.49], "film's_change": {"furthest_move": "Zn by 0.85 Å", "move_over_0.5_Å": "1 Zn", "bonds_broken": "1 Zn–O", "bonds_made": "1 Zn–O"}, "saddle": {"its_unstable_mode_moves_most": "H", "hydrogen": [{"nearest_O_Å": 1.255, "next_O_Å": 2.68, "between_those_O_Å": 3.01, "nearest_O's_metals": "Ga at 1.88 Å (4 O), Ga at 1.88 Å (4 O)", "Bader_charge_e": 0.25}], "atoms_within_3.5_Å_of_the_moving_H_xyz": "H 0.00 0.00 0.00; O 0.04 0.17 -1.24; Ga -0.55 -0.09 1.91; Ga -1.45 1.32 -1.17; Zn -1.78 -1.59 -0.82; O 2.48 -1.00 0.06; O -2.71 0.05 -0.77; O -0.67 2.77 -0.40; Ga 0.59 -0.43 -2.94; O -1.23 -2.88 0.36; Zn 3.05 0.80 -0.28; O 0.09 -1.56 2.88; O 2.24 2.42 0.44; O 0.62 1.02 3.11; O 0.99 -2.18 -2.43; Ga 1.13 3.19 -0.82", "imaginary_wavenumber_cm⁻¹": 1396}, "end": {"hydrogen_is": "a hydroxyl", "hydrogen": [{"nearest_O_Å": 0.986, "next_O_Å": 1.9, "between_those_O_Å": 2.79, "nearest_O's_metals": "Ga at 1.89 Å (4 O), Ga at 1.93 Å (4 O)", "Bader_charge_e": 0.63}], "trapped_electrons": {"of_the_highest_filled_level": "Ga with 3 O has 32% (and gains 0.91 e)"}}, "end_over_the_start_eV": {"r²SCAN": 0.88, "HSE06": 0.93, "DD-PBE0": 1.01, "HISS": 1.23, "HSE06, relaxed": 0.91}, "barrier_eV": {"r²SCAN": 1.63, "HSE06": 1.7, "DD-PBE0": 1.78, "HISS": 2.0, "HSE06, relaxed": 1.69}, "barrier's_range_across_methods": {"eV": 0.37, "percent_of_their_mean": 21}, "zero-point_change_eV": -0.08, "rates": {"100 °C": {"prefactor_THz": 9500.0, "log10_of_the_rate_per_second": {"r²SCAN": -6.0, "HSE06": -7.0, "DD-PBE0": -8.1, "HISS": -11.1, "HSE06, relaxed": -6.8}, "range_in_decades": 5.0, "H's_rate_over_D's": 5.8}, "250 °C": {"prefactor_THz": 2100.0, "log10_of_the_rate_per_second": {"r²SCAN": -0.4, "HSE06": -1.1, "DD-PBE0": -1.9, "HISS": -4.0, "HSE06, relaxed": -1.0}, "range_in_decades": 3.6, "H's_rate_over_D's": 2.6}, "400 °C": {"prefactor_THz": 1200.0, "log10_of_the_rate_per_second": {"r²SCAN": 2.9, "HSE06": 2.3, "DD-PBE0": 1.7, "HISS": 0.1, "HSE06, relaxed": 2.4}, "range_in_decades": 2.8, "H's_rate_over_D's": 2.0}}, "notes": ["Its prefactor is unusually large, as the modes are much softer at the saddle. The harmonic rate may be too high, or another of its saddles may limit it."]}]}], "note_on_the_runs": "A run of rough relaxations has up to four, with the time of all and the steps of the longest.", "run_times": ["rough r²SCAN relaxations of a search, in our DFT code, 9 runs (154 atoms): 181 to 273 s each on 8 vCPUs (AMD EPYC).", "rough r²SCAN bands, with their saddles and descents, in our DFT code, 28 runs (154 atoms): 224 to 1,648 s each on 8 vCPUs (AMD EPYC, Intel Xeon).", "r²SCAN saddle search and single point, in our DFT code, 3 runs (154 atoms): 161 to 195 s each on 8 vCPUs (AMD EPYC).", "single points in HSE06, DD-PBE0, HISS, with the search for lower states, in our DFT code, 6 runs (154 atoms): 34 to 82 s each on one H200.", "HSE06 saddle search and single point, in our DFT code, 3 runs (154 atoms): 23 to 37 s each on one H200.", "r²SCAN relaxation and single point, in our DFT code, 3 runs (154 atoms): 122 to 140 s each on 8 vCPUs (AMD EPYC).", "HSE06 relaxation and single point, in our DFT code, 3 runs (154 atoms): 20 to 25 s each on one H200.", "the whole cell's rough r²SCAN force constants, by finite differences, in our DFT code, 4 runs (154 atoms): 147 to 176 s each on one H200."]}